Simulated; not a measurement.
{"formula": "La3InSe2", "space_group": "Immm", "property": "orbital make-up of the electronic states", "method": {"name": "r²SCAN+rVV10, with Löwdin's projections of the states", "program": "our DFT code", "known_error": "In our tests on 61 crystals, our DFT code and VASP agreed within 0.05 eV on a centre and 1 point on a share nine times in ten, but another choice of orbitals often changes a share by 10 to 60% of itself, and typically moves a centre by 0.1 eV, or by 0.3 for an early metal's d and 0.7 for a metal's p."}, "notes": ["Our DFT code projects the states on free atoms' orbitals, made orthogonal by Löwdin's method, and our own script averages over energy, so counts and shares are approximate.", "A shell's centre is the mean energy of the middle 80% of its filled states, over all its element's atoms, and its marks are the means around their 10% and 90% points. Its count includes its share of the bonds, so a formally empty shell has one too.", "Energies are from the Fermi level, and states are counted down to −12 eV, or −17 for La 5d, In 5s, In 5p and Se 4p. A shell may have gaps between its marks, so its centre is a mean and needn't be a level. Weight in a distant band can pull a mark far out, and the centre too.", "Densities of states are of both spins, and are converged to about 5%, except beside narrow peaks and in dips. Those at the Fermi level are averaged over about 0.1 eV, so beside a steep edge they take in its tail.", "The rest of the states lies in shells that aren't named, such as most elements' outer s, or in no orbital, as between the atoms. Most metals' empty p shells aren't projected on, so their neighbours' counts and shares take in part of that weight.", "The d shell of La is wide enough to take in part of the neighbours' states, so its weight in the filled states and at the Fermi level can be too high.", "The f shell of La is empty in the free atom, so its count is mixed in from other states, and its weight in the filled states and at the Fermi level depends much on the projection.", "These states are calculated without spin–orbit coupling, which would split In 5p and Se 4p."], "structure": {"cell": {"a": 4.304, "b": 6.254, "c": 13.584}, "sites": [["La", "2a", 0, 0, 0], ["La", "4i", 0, 0, 0.3231], ["In", "2d", 0.5, 0, 0.5], ["Se", "4j", 0.5, 0, 0.1644]], "relaxed_in": "r²SCAN+rVV10", "starting_structure": "a guess, made by putting other elements into a known structure and scaling its cell"}, "values": {"filled_shells": {"La 5d": {"electrons_per_atom": 2.1, "centre_eV": -2.43, "lower_mark_eV": null, "upper_mark_eV": -0.4}, "La 4f": {"electrons_per_atom": 0.1, "centre_eV": -2.03, "lower_mark_eV": -4.2, "upper_mark_eV": -0.2}, "In 5s": {"electrons_per_atom": 1.2, "centre_eV": -5.03, "lower_mark_eV": -5.7, "upper_mark_eV": -3.9}, "In 5p": {"electrons_per_atom": 2.2, "centre_eV": -0.85, "lower_mark_eV": -2.2, "upper_mark_eV": -0.3}, "Se 4p": {"electrons_per_atom": 4.5, "centre_eV": -3.98, "lower_mark_eV": -4.6, "upper_mark_eV": -3.5}}, "states_at_the_fermi_level_per_eV_per_atom": 0.29, "mean_states_per_eV_per_atom_in_ranges_from_the_fermi_level": {"−1.5 to 0 eV": 0.66, "−0.3 to 0 eV": 0.41, "0 to 0.3 eV": 0.25, "0 to 1.5 eV": 0.79}, "shares_at_the_fermi_level_percent": {"La 5d": 59, "In 5p": 22, "La 4f": 10, "Se 4p": 4, "the rest": 5}, "states_at_the_fermi_level_per_eV_per_atom_of_its_element": {"La 5d": 0.35, "La 4f": 0.06, "In 5s": 0.003, "In 5p": 0.38, "Se 4p": 0.037}}, "ground_state": {"method": "r²SCAN+rVV10", "program": "our DFT code", "energy_above_hull_meV_per_atom": 51, "magnetic_order": "none"}, "notes_on_the_results": {"notes": ["Part of La 5d lies far down, among the s bands, which pull its lower mark down to −7.2 eV, so that isn't given as a value.", "Within 1.5 eV of the Fermi level the density of states, per eV and atom and averaged over about 0.1 eV, is highest (1.78) at the upper end of that range. Within 1.5 eV of the Fermi level it is lowest (0.11) at the lower end of that range."]}, "run_times": {"this_property": ["Our DFT code, r²SCAN+rVV10 single point with density of states (6 atoms, 9×9×9 k-mesh, 16×16×16 k-mesh for the density of states): 38 s on 16 vCPUs (AMD EPYC)."]}}